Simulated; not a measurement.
{"series": "Pairs of Sn on a site of Ga with a defect on a site of Ga in zinc-blende GaAs, at the charge 0", "what_changes": "the partner", "about": "These values are gathered from the members' own records, and the series may have further members that aren't given here. A pair of members is compared in the methods that have both. The methods disagree on it if two put it in opposite orders, each by more than any stated margin, and it's otherwise too close to tell if one is within that margin. Signs are counted likewise. A percentage is null where the mean size is within the margin. Agreement between methods doesn't show that they're right.", "quantities": [{"quantity": "the relaxation volume, in Å³", "methods_and_checks": ["Plane-wave PAW DFT, from supercells' stresses, with each method on its own lattice. Against measurements, and as a share of their mean size, HSE06 missed the volumes of 12 dopants in Si, Ge, GaAs and diamond by 20% on average, the pressure shifts of 16 levels in Si, Ge, GaAs and InP by 19%, and the traceless dipoles of 6 defects in Si and diamond by 26%, with every clear sign right. Most of those levels' shifts are largely the band's own. No other host was checked, and so no oxide or nitride."], "members": [{"member": "Be on a site of Ga", "HSE06": -2.6, "DD-r²SCAN": -1.4, "r²SCAN": -1.3}, {"member": "Cu on a site of Ga", "HSE06": 6.1, "DD-r²SCAN": 6.0, "r²SCAN": 5.9}, {"member": "Mg on a site of Ga", "HSE06": 17.8, "DD-r²SCAN": 18.2, "r²SCAN": 18.5}, {"member": "Zn on a site of Ga", "HSE06": 10.3, "DD-r²SCAN": 10.2, "r²SCAN": 10.2}, {"member": "a vacancy of Ga", "HSE06": -1.8, "DD-r²SCAN": -1.6, "r²SCAN": -3.3}], "agreement": {"margin": 0.7, "all methods": {"on_each_member's_sign": {"agree": 5, "disagree": 0}, "on_each_pair's_order": {"agree": 9, "disagree": 1}}, "DD-r²SCAN against HSE06": {"on_each_member's_sign": {"agree": 5, "disagree": 0}, "on_each_pair's_order": {"agree": 9, "disagree": 0, "too_close_to_tell": 1}, "mean_difference": 0.32, "mean_absolute_difference_as_percent_of_the_mean_size": 5.2, "mean_absolute_difference_in_changes_between_members_as_percent_of_their_mean_size": 5.9}, "r²SCAN against HSE06": {"on_each_member's_sign": {"agree": 5, "disagree": 0}, "on_each_pair's_order": {"agree": 9, "disagree": 1}, "mean_difference": 0.04, "mean_absolute_difference_as_percent_of_the_mean_size": 9.8, "mean_absolute_difference_in_changes_between_members_as_percent_of_their_mean_size": 12.3}}}]}